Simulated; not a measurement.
{"material": "amorphous Sb₁₈Ge₁₅As₅Se₆₂", "family": "chalcogenide glasses", "design": {"Ge": 15, "As": 5, "Sb": 18, "Si": 0, "Ga": 0, "chalcogens": {"Se": 100}}, "nominal_atomic_percent": {"Sb": 18, "Ge": 15, "As": 5, "Se": 62.0}, "method": "One small cell of this glass, which a learned potential quenched from the melt. r²SCAN-D3 in the DFT code relaxed the atoms without spin, in a cell whose volume the potential had set, and HSE06 was run on the result. A gap lies between a cell's highest filled and lowest empty levels at Γ. The gap without tail states leaves about four orbitals per hundred atoms out of each band. The formation energy is from the elements' crystals, with no correction. The quench is many orders of magnitude faster than any real melt's, and the glass has no hydrogen or pores, so a deposited film may be denser or lighter. This composition may crystallise or unmix when it is really melted. In tests r²SCAN-D3 lowered the potential's resting cells by 20 to 75 meV/atom, so the potential's structures are approximate.", "check_against_measurements": "None of these values has been checked against measurements.", "atoms_in_the_cell": {"As": 4, "Ge": 12, "Sb": 14, "Se": 49}, "shows_crystalline_order": false, "formation_energy_ev_per_atom": -0.193, "r2scan_gap_ev": 1.359, "r2scan_gap_without_tail_states_ev": 1.807, "hse06_gap_ev": 1.78, "hse06_gap_without_tail_states_ev": 2.291, "relaxation": {"converged": true, "steps": 29, "energy_change_ev": -2.157, "largest_force_left_ev_per_angstrom": 0.047}, "structure_from_the_learned_potential": {"cubic_cell_side_angstrom": 13.514, "positions_angstrom": {"As": [[0.838, 5.375, 9.873], [2.338, 9.415, 9.471], [6.203, 6.029, 10.213], [12.337, 7.783, 7.001]], "Ge": [[10.005, 10.914, 0.603], [3.732, 5.982, 6.266], [9.954, 9.828, 6.236], [3.695, 1.472, 12.103], [11.931, 5.25, 9.458], [8.62, 3.652, 2.922], [1.737, 3.593, 12.894], [2.825, 0.323, 5.669], [12.08, 4.072, 1.636], [12.27, 12.69, 6.897], [1.884, 9.635, 12.544], [4.235, 13.187, 9.127]], "Sb": [[7.525, 12.065, 11.555], [9.747, 6.926, 1.242], [6.84, 12.409, 7.18], [0.047, 9.86, 1.795], [9.313, 4.282, 11.294], [9.695, 0.315, 9.121], [11.472, 1.446, 4.054], [6.984, 7.346, 7.076], [1.478, 3.964, 7.62], [4.036, 10.122, 2.639], [5.326, 4.397, 0.139], [2.819, 6.591, 2.677], [5.54, 2.313, 5.021], [7.679, 11.675, 3.01]], "Se": [[4.451, 8.009, 1.242], [7.301, 8.081, 9.54], [4.053, 4.254, 7.885], [2.274, 0.503, 8.007], [5.756, 2.594, 11.812], [0.565, 7.982, 0.077], [1.908, 2.385, 10.819], [8.492, 11.393, 9.164], [4.82, 11.1, 8.194], [9.814, 3.273, 4.92], [1.339, 12.386, 4.471], [12.039, 12.724, 9.251], [9.309, 0.439, 11.669], [11.214, 3.04, 9.953], [13.007, 4.32, 12.977], [11.828, 6.205, 2.63], [10.24, 12.144, 5.706], [6.916, 6.206, 12.514], [11.254, 8.396, 4.89], [2.959, 2.41, 4.53], [3.147, 5.483, 12.659], [10.596, 6.526, 10.939], [3.746, 8.81, 11.34], [6.137, 1.006, 8.635], [3.969, 12.733, 11.482], [7.608, 9.566, 5.844], [2.775, 1.931, 0.748], [0.839, 10.814, 10.765], [0.527, 7.705, 9.581], [1.377, 5.911, 5.92], [1.991, 8.611, 4.038], [6.657, 2.262, 2.649], [0.462, 11.133, 6.28], [11.325, 5.59, 7.177], [4.831, 5.758, 4.185], [5.94, 11.434, 1.167], [12.719, 1.429, 6.331], [8.935, 9.993, 12.228], [10.767, 9.092, 8.318], [12.245, 11.329, 0.047], [4.459, 8.025, 7.168], [7.748, 4.443, 9.217], [2.236, 11.194, 0.896], [9.999, 3.009, 1.072], [9.216, 13.015, 1.427], [7.975, 5.954, 2.867], [5.083, 13.193, 4.977], [9.411, 9.465, 2.405], [13.451, 2.881, 3.106]]}}, "structure_relaxed_by_dft": {"cubic_cell_side_angstrom": 13.514, "positions_angstrom": {"As": [[1.088, 5.954, 9.797], [1.582, 9.961, 9.848], [6.292, 5.709, 10.27], [12.381, 7.9, 6.531]], "Ge": [[9.775, 10.841, 1.102], [3.863, 5.859, 6.017], [9.818, 9.849, 6.261], [3.78, 1.481, 11.984], [12.211, 5.514, 9.41], [8.785, 3.768, 2.87], [1.885, 3.667, 12.778], [2.963, 0.267, 5.653], [12.33, 3.636, 1.573], [12.23, 12.61, 6.819], [1.479, 9.642, 13.024], [4.15, 13.156, 9.072]], "Sb": [[7.994, 12.41, 12.003], [10.586, 6.655, 1.249], [6.785, 12.413, 7.343], [12.489, 8.637, 2.538], [9.632, 4.269, 11.12], [9.79, 0.265, 9.05], [11.235, 1.219, 3.939], [7.008, 7.292, 7.153], [1.518, 4.159, 7.741], [3.765, 10.386, 2.584], [5.425, 4.304, 0.196], [2.562, 6.886, 2.183], [5.489, 2.723, 4.997], [7.2, 12.221, 2.759]], "Se": [[4.438, 8.325, 1.132], [7.081, 7.918, 9.654], [4.134, 4.258, 7.762], [2.211, 0.446, 7.931], [5.904, 2.509, 11.863], [0.557, 7.638, 0.423], [2.058, 2.549, 10.685], [8.489, 11.529, 9.406], [4.783, 11.051, 8.248], [10.006, 3.328, 4.851], [1.385, 12.381, 4.458], [12.163, 12.738, 9.153], [9.811, 0.749, 11.569], [11.583, 3.23, 9.682], [13.114, 4.213, 12.933], [12.26, 5.568, 2.934], [10.132, 12.137, 5.716], [7.117, 5.957, 12.546], [10.572, 8.173, 4.8], [2.971, 2.329, 4.466], [3.333, 5.545, 12.663], [10.746, 6.644, 10.878], [3.17, 9.104, 11.461], [6.004, 1.048, 8.726], [3.761, 12.732, 11.378], [7.452, 9.671, 6.163], [2.873, 1.972, 0.637], [13.349, 10.33, 11.483], [1.135, 7.97, 8.513], [1.518, 5.813, 5.733], [1.975, 8.637, 3.923], [6.898, 2.297, 2.691], [0.413, 11.072, 6.123], [11.689, 5.658, 7.084], [5.178, 5.25, 4.158], [5.497, 11.943, 0.939], [12.563, 1.324, 6.166], [9.448, 10.272, 12.353], [11.103, 9.236, 8.132], [12.035, 11.047, 1.683], [4.546, 7.988, 6.713], [7.974, 4.351, 9.124], [1.923, 11.384, 1.008], [10.093, 2.985, 1.012], [9.089, 13.156, 1.169], [8.365, 6.102, 2.604], [5.153, 13.119, 5.117], [8.362, 9.791, 2.673], [13.431, 1.93, 2.669]]}}, "run_times": ["a learned potential's quench at 0.5 K/ps in LAMMPS, 4 melts to a run, 4 runs (400 atoms): 6,597 to 7,036 s each on 4 vCPUs (AMD EPYC).", "a learned potential's quench of 6 small cells in LAMMPS (79 atoms): 302 s on 4 vCPUs (AMD EPYC).", "r²SCAN-D3 relaxation, 6 runs (77 to 79 atoms): 158 to 520 s each on 16 vCPUs (AMD EPYC, Intel Xeon).", "r²SCAN-D3 single point, 6 runs (77 to 79 atoms): 11 to 20 s each on 16 vCPUs (AMD EPYC).", "HSE06 single point, 6 runs (77 to 79 atoms): 30 to 49 s each on 16 vCPUs (AMD EPYC)."]}